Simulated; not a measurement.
{"subject": "a clean grain boundary", "material": "Si (diamond)", "boundary": "Σ43 (335)[1-10] symmetric tilt boundary", "method": "Plane-wave PAW DFT in our DFT code, at 0 K, without vibrations or spin–orbit coupling. The cell is a periodic bicrystal of 144 atoms, with two equivalent boundaries about 15 Å apart. r²SCAN relaxed its atoms (to 0.01 eV/Å, from a shaken start in place of the program's test for saddles) and its third vector, with the other two held at r²SCAN's bulk lattice. The boundary's energy is the bicrystal's excess over the perfect crystal, on the same k-points in the plane. The work of separation is the energy to part one boundary into two faces in the same repeat, so it has no plastic work and no larger reconstruction. The faces are as the cut leaves them, and may keep part of the boundary. r²SCAN relaxed the faces on a coarser mesh, and their energy is on the bicrystal's. The values in HSE06 and PBEsol are single points on r²SCAN's structures, scaled evenly to each method's own bulk volume. The bicrystal's mesh has 5 k-points (4 in HSE06), a Gaussian smearing of 0.01 eV is extrapolated to none, and the smooth cutoff's middle is 450 eV in r²SCAN, 300 eV in HSE06 and 450 eV in PBEsol. The search for lower electronic states was on for these energies.", "search": "Potentials only proposed the structures. 4,139 trials, many with annealing, varied the grains' slide and the boundary's number of atoms, in repeats of up to 2 coincidence cells. Most ran on Tersoff's and Kumagai's potentials for silicon, scaled to this lattice, and the learned potential PET-MAD ranked the best. The first two searches, which were independent, ended on the same energy. No other form came close on the potential, and r²SCAN relaxed this one. The cut is the weakest that the potential found among 108 flat and wavy ones, with the two weakest compared in r²SCAN.", "lab_check": "Our energies of semiconductors' boundaries have no lab check, as we found no usable measurement in Si or Ge.", "our_tests": "These are of samples from all our crystals. Of 62 boundaries searched again, about three times as long and from other seeds, 4 fell by 3 to 5% in energy and no other by over 1%. In 30, grains 1.7 times as thick changed the energy by 1.3% on average (at most 6.5%), and the excess volume by 0.03 Å (10% of its mean). Relaxing 13 again, with no symmetry and the program's own tolerances and test for saddles, left 12 within 0.5%, while one grain of the other transformed. On six, VASP's r²SCAN was within 3% of our DFT code's in the work of separation, and in the energy within 4%, or 0.003 J/m² for a twin of 0.02.", "doubts": ["Its work of separation is an upper bound, as a larger repeat or a further search may find a weaker cut.", "Some of these results are doubtful; see the notes after them."], "geometry": {"relation": "The upper grain is the lower one turned by 180° about the boundary's normal.", "disorientation_deg": 60.8, "lower_grain's_directions": {"x": "[1-10]", "y": "[55-6]"}, "r²SCAN_lattice_constants_A": [5.444, 5.444, 5.444], "in_series": ["symmetric tilt about [1-10], at 80.6° (the tilt angle, which is 0° on (001))"]}, "boundary_energy_J_m2": {"r²SCAN": 0.394, "HSE06": 0.375, "PBEsol": 0.322}, "work_of_separation_J_m2": {"r²SCAN": 2.88, "HSE06": 2.91, "PBEsol": 2.7}, "agreement": "The methods agree on the sign of the boundary's energy, and span 18% of r²SCAN's value. The methods agree on the sign of the work of separation, and span 7% of r²SCAN's value.", "r²SCAN_plain_faces": {"about": "r²SCAN relaxed the perfect crystal's slab, 14 Å thick or more and in its smallest repeat, at the flat cut on this plane that the potential found weakest. Where the grains' planes differ, it's the mean of their two slabs. The work to those faces is the work of that cleaving less the boundary's energy.", "work_of_cleaving_the_perfect_crystal_J_m2": 3.11, "work_of_separation_to_those_faces_J_m2": 2.72}, "r²SCAN_form": {"about": "A bond joins atoms within 2.95 Å. An atom is disturbed if its nearest shells, of twelve or more atoms, lie, as a root mean square, over a tenth of the shortest bond from their places in either grain. A hole's radius is the distance from its middle to the nearest nucleus. Counts are for one boundary.", "excess_volume_A3_per_A2": 0.27, "repeat_in_coincidence_cells": 2, "repeat's_area_A2": 97.2, "the_boundary's_plane_is": "no mirror or glide plane", "disturbed_atoms_per_nm2": 41.2, "net_bonds_missing_per_nm2": 0.0, "bonds_cut_in_separation_per_nm2": 10.3, "shortest_distances_A": {"bicrystal": {"Si–Si": 2.29}, "bulk": {"Si–Si": 2.36}}, "roomiest_hole's_radius_A": {"bicrystal": 2.8, "bulk": 2.36}}, "r²SCAN_sites": {"about": "The 12 most disturbed of the boundary's unlike sites, and then the bulk's.", "columns": ["element", "height_over_the_boundary_A", "in_each_repeat", "bonds", "shortest_bond_A", "mean_bond_A", "voronoi_volume_A3"], "rows": [["Si", -0.03, 1, 4, 2.34, 2.35, 21.4], ["Si", -0.02, 1, 4, 2.34, 2.35, 21.3], ["Si", -1.02, 1, 4, 2.29, 2.35, 19.5], ["Si", -0.95, 1, 4, 2.36, 2.37, 20.3], ["Si", -1.9, 1, 4, 2.35, 2.39, 21.8], ["Si", -1.92, 1, 4, 2.35, 2.4, 21.9], ["Si", 1.43, 1, 4, 2.32, 2.37, 20.5], ["Si", 1.45, 1, 4, 2.33, 2.37, 20.5], ["Si", 0.5, 1, 4, 2.34, 2.35, 20.6], ["Si", 0.25, 1, 4, 2.29, 2.36, 20.4], ["Si", -0.61, 1, 4, 2.37, 2.38, 21.9], ["Si", -0.61, 1, 4, 2.37, 2.38, 21.7], ["Si", "bulk", null, 4, 2.36, 2.36, 20.2]]}, "band_edges_eV": {"about": "The bicrystal's levels are of its sampled k-points alone, which can miss their extremes by tenths of an eV, and a level within about 0.05 eV of an edge can't be told from it. The grains' edges are the perfect crystal's, aligned by the potentials at the atoms in their middles, and where the grains differ, the edge nearer to midgap is taken, and their offset alone narrows the cell's gap. A level beyond its edge, or a gap wider than the crystal's, comes from that sampling or the thin grains, and means only that no level was found in the gap there.", "r²SCAN": {"gap": 1.02, "the_perfect_crystal's_gap": 0.8, "highest_filled_level_over_the_valence_edge": -0.13, "lowest_empty_level_over_the_conduction_edge": 0.1}, "HSE06": {"gap": 1.39, "the_perfect_crystal's_gap": 1.14, "highest_filled_level_over_the_valence_edge": -0.12, "lowest_empty_level_over_the_conduction_edge": 0.13}, "PBEsol": {"gap": 0.73, "the_perfect_crystal's_gap": 0.5, "highest_filled_level_over_the_valence_edge": -0.13, "lowest_empty_level_over_the_conduction_edge": 0.11}}, "r²SCAN_structure": {"about": "The relaxed bicrystal, in Cartesian Å. One boundary lies at z = 15.22, and the other at about 0.", "cell": [[7.699, 0.0, 0.0], [-1.925, 12.622, 0.0], [0.0, 0.0, 30.434]], "atoms": ["Si 0.01 9.14 0.25", "Si 3.86 9.09 0.50", "Si 5.82 3.95 0.81", "Si 1.89 3.95 0.82", "Si 6.48 6.13 1.43", "Si 1.23 6.13 1.45", "Si 3.85 0.62 1.60", "Si 0.00 0.52 1.63", "Si 0.00 2.88 1.78", "Si 3.85 3.03 1.81", "Si 0.01 9.92 2.54", "Si 0.02 12.30 2.67", "Si 3.84 9.95 2.68", "Si 3.83 12.33 2.71", "Si 5.83 6.77 3.56", "Si 1.86 6.75 3.60", "Si 5.80 9.12 3.68", "Si 1.90 9.09 3.70", "Si -0.01 3.50 4.14", "Si 3.85 3.50 4.15", "Si 3.86 5.83 4.45", "Si -0.02 5.82 4.64", "Si 1.93 0.27 4.97", "Si 5.77 0.29 5.00", "Si 1.92 2.62 5.21", "Si 5.78 2.63 5.23", "Si 5.79 9.69 5.95", "Si 1.91 9.68 5.96", "Si 5.78 12.05 6.03", "Si 1.92 12.04 6.05", "Si 3.87 6.43 6.74", "Si -0.02 6.41 6.88", "Si 3.86 8.77 6.94", "Si 0.00 8.77 6.99", "Si 1.93 3.21 7.53", "Si 5.77 3.22 7.56", "Si 1.95 5.56 7.78", "Si 5.75 5.56 7.90", "Si 0.00 0.01 8.30", "Si 3.85 0.00 8.32", "Si 0.01 2.35 8.61", "Si 3.84 2.34 8.62", "Si 3.85 9.35 9.22", "Si 0.00 9.36 9.26", "Si 3.86 11.69 9.28", "Si -0.01 11.70 9.30", "Si 1.95 6.16 10.03", "Si 5.76 6.16 10.20", "Si 1.93 8.53 10.32", "Si 5.77 8.52 10.34", "Si 0.01 2.94 10.93", "Si 3.84 2.92 10.94", "Si 0.06 5.30 11.14", "Si 3.80 5.28 11.17", "Si 3.88 12.28 11.52", "Si -0.03 12.30 11.53", "Si 5.79 1.97 11.88", "Si 1.91 1.98 11.93", "Si 1.93 9.26 12.61", "Si 1.92 11.58 12.63", "Si 5.77 9.10 12.64", "Si 5.78 11.47 12.68", "Si 0.69 6.03 13.30", "Si 3.16 6.03 13.32", "Si 0.06 8.31 13.66", "Si 3.79 8.31 13.67", "Si 5.78 1.57 14.20", "Si 1.92 1.68 14.27", "Si 3.83 0.28 14.60", "Si 0.02 0.28 14.60", "Si 0.00 4.81 15.19", "Si 3.84 4.81 15.20", "Si 5.77 3.48 15.46", "Si 1.92 3.54 15.72", "Si -0.04 8.67 16.03", "Si 3.89 8.67 16.04", "Si -0.71 6.49 16.64", "Si 4.54 6.50 16.66", "Si 1.92 12.00 16.81", "Si 5.78 12.10 16.85", "Si 5.78 9.75 17.00", "Si 1.92 9.60 17.02", "Si 5.76 2.70 17.75", "Si 5.75 0.32 17.89", "Si 1.93 2.67 17.90", "Si 1.94 0.29 17.92", "Si -0.06 5.86 18.78", "Si 3.91 5.88 18.82", "Si -0.03 3.51 18.90", "Si 3.88 3.53 18.91", "Si 5.78 9.13 19.36", "Si 1.92 9.12 19.37", "Si 1.91 6.79 19.66", "Si 5.80 6.80 19.86", "Si 3.84 12.35 20.18", "Si 0.01 12.33 20.21", "Si 3.85 10.00 20.42", "Si 0.00 9.99 20.45", "Si -0.02 2.93 21.17", "Si 3.86 2.94 21.18", "Si -0.01 0.57 21.25", "Si 3.85 0.58 21.27", "Si 1.90 6.20 21.95", "Si 5.80 6.21 22.10", "Si 1.92 3.85 22.16", "Si 5.78 3.85 22.21", "Si 3.85 9.41 22.75", "Si 0.00 9.40 22.78", "Si 3.82 7.06 22.99", "Si 0.03 7.06 23.12", "Si 5.77 12.61 23.52", "Si 1.93 12.62 23.54", "Si 5.77 10.27 23.83", "Si 1.93 10.28 23.83", "Si 1.92 3.27 24.44", "Si 5.78 3.26 24.48", "Si 1.92 0.93 24.50", "Si 5.78 0.92 24.52", "Si 3.82 6.46 25.25", "Si 0.01 6.46 25.42", "Si 3.84 4.09 25.54", "Si 0.01 4.10 25.56", "Si 5.76 9.68 26.15", "Si 1.94 9.71 26.16", "Si 5.71 7.32 26.35", "Si 1.98 7.35 26.39", "Si 1.90 0.34 26.74", "Si 5.80 0.33 26.75", "Si -0.01 10.65 27.09", "Si 3.86 10.64 27.14", "Si 3.85 3.36 27.82", "Si 3.85 1.04 27.84", "Si 0.00 3.52 27.86", "Si 0.00 1.15 27.90", "Si 5.09 6.59 28.52", "Si 2.62 6.59 28.53", "Si 5.71 4.31 28.88", "Si 1.99 4.31 28.89", "Si 0.00 11.05 29.41", "Si 3.85 10.94 29.49", "Si 1.95 12.34 29.82", "Si 5.76 12.34 29.82", "Si 5.78 7.82 30.40", "Si 1.94 7.82 30.42"]}, "notes_on_the_results": {"doubts": ["The grains are distorted even in their middles (an atom's neighbours lie up to 0.13 Å from their places), so the two boundaries interact. "]}, "run_times": ["search for the boundary's low forms, on Tersoff's potential for silicon (in LAMMPS) and the learned potential PET-MAD, 2 runs: 793 to 980 s each on 16 vCPUs (Intel Xeon).", "search for the boundary's low forms, on Kumagai's potential for silicon (in LAMMPS) and the learned potential PET-MAD, 2 runs: 705 to 951 s each on 16 vCPUs (Intel Xeon).", "r²SCAN relaxation of the bulk, in our DFT code (2 atoms): 4 s on 16 vCPUs (AMD EPYC).", "r²SCAN relaxation of one form of the boundary, with single points of it and of the perfect crystal, in our DFT code (144 atoms): 70 s on 16 vCPUs (AMD EPYC).", "r²SCAN single points of the bicrystal and the perfect crystal, in our DFT code (144 atoms): 84 s on 16 vCPUs (AMD EPYC).", "search for the weakest cut, on the learned potential PET-MAD (144 atoms): 130 s on 16 vCPUs (Intel Xeon).", "r²SCAN relaxation and single point of the cleaved cell, in our DFT code, 2 runs (144 atoms): 756 to 3,750 s each on 16 vCPUs (Intel Xeon, Intel Xeon Platinum 8259CL).", "HSE06 relaxation of the bulk, in our DFT code (2 atoms): 17 s on 16 vCPUs (AMD EPYC).", "HSE06 single points of the bicrystal and the perfect crystal, in our DFT code (144 atoms): 30 s on one H100.", "HSE06 single point of the cleaved cell, in our DFT code (144 atoms): 31 s on one H100.", "PBEsol relaxation of the bulk, in our DFT code (2 atoms): 4 s on 16 vCPUs (AMD EPYC).", "PBEsol single points of the bicrystal and the perfect crystal, in our DFT code (144 atoms): 266 s on 16 vCPUs (Intel Xeon).", "PBEsol single point of the cleaved cell, in our DFT code (144 atoms): 89 s on 16 vCPUs (AMD EPYC).", "search for the perfect crystal's weakest flat cut, on the learned potential PET-MAD (34 atoms): 34 s on 8 vCPUs (AMD EPYC).", "r²SCAN relaxation and single point of the cleaved cell, in our DFT code (34 atoms): 252 s on 8 vCPUs (AMD EPYC)."]}